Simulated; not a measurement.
{"series": "Adsorption of compounds of W on hydroxylated wurtzite ZnO(0001), with 5.6 bridging OH per nm²", "what_changes": "the ligands", "about": "These values are gathered from the members' own records, and the series may have further members that aren't given here. A pair of members is compared in the methods that have both. The methods disagree on it if two put it in opposite orders, each by more than any stated margin, and it's otherwise too close to tell if one is within that margin. Signs are counted likewise. A percentage is null where the mean size is within the margin. Agreement between methods doesn't show that they're right.", "quantities": [{"quantity": "adsorption energy, in eV", "methods_and_checks": ["Plane-wave PAW DFT, with one adsorbate in a periodic slab's cell. A learned potential proposed the poses, r²SCAN+rVV10 relaxed the best, and the other functionals took its lowest structure, which they relaxed again on metals and left as it was elsewhere, so another form may be lower in them. Each value is for the lowest structure found in which the adsorbate stays whole, counted from the clean slab and the free adsorbate, and is negative for binding. A member that reacted in every start, or in effect in its lowest structure, is missing. Reactions weren't searched for and no barrier was calculated, so a member with no remark on a lower product may be only metastable too. Members can also differ in their cell, as each one's coverage shows, and unlike surfaces in their slab's thickness and in how fully they're ended."], "members": [{"member": "WCl5", "note": "0.9 per nm²; W bonded to the surface's O at 1.75 Å, hydrogen-bonded, with 6 Zn–O and 1 O–H bonds of the slab opened; the search also met a lower product of a reaction, at -4.69 eV in r²SCAN+rVV10; its class is unchecked against measurements", "r²SCAN+rVV10": -4.66, "rev-vdW-DF2": -4.16, "RPBE-D3": -4.32, "HSE06-D3": -5.07, "ωB97M-V": -4.82}, {"member": "WF6", "note": "0.9 per nm²; W bonded to the surface's O at 1.76 Å, hydrogen-bonded, with 5 Zn–O and 1 O–H bonds of the slab opened; its class is unchecked against measurements", "r²SCAN+rVV10": -3.14, "rev-vdW-DF2": -2.66, "RPBE-D3": -2.56, "HSE06-D3": -3.28, "ωB97M-V": -3.18}, {"member": "W(CO)6", "note": "0.9 per nm²; C bonded to the surface's O at 1.30 Å, with 5 Zn–O and 1 O–H bonds of the slab opened; its class is unchecked against measurements", "r²SCAN+rVV10": -1.46, "rev-vdW-DF2": -1.07, "RPBE-D3": -1.18, "HSE06-D3": -1.63, "ωB97M-V": -1.17}, {"member": "W(NtBu)2(NMe2)2", "note": "0.7 per nm²; W bonded to the surface's O at 1.86 Å, with 7 Zn–O and 1 O–H bonds of the slab opened; its class is unchecked against measurements", "r²SCAN+rVV10": -2.64, "rev-vdW-DF2": -2.01, "RPBE-D3": -2.67, "HSE06-D3": -2.63, "ωB97M-V": -2.49}], "agreement": {"margin": 0.05, "all methods": {"on_each_member's_sign": {"agree": 4, "disagree": 0}, "on_each_pair's_order": {"agree": 5, "disagree": 1}}, "rev-vdW-DF2 against r²SCAN+rVV10": {"on_each_member's_sign": {"agree": 4, "disagree": 0}, "on_each_pair's_order": {"agree": 6, "disagree": 0}, "mean_difference": 0.5, "mean_absolute_difference_as_percent_of_the_mean_size": 16.8, "mean_absolute_difference_in_changes_between_members_as_percent_of_their_mean_size": 7.3}, "RPBE-D3 against r²SCAN+rVV10": {"on_each_member's_sign": {"agree": 4, "disagree": 0}, "on_each_pair's_order": {"agree": 5, "disagree": 1}, "mean_difference": 0.293, "mean_absolute_difference_as_percent_of_the_mean_size": 10.3, "mean_absolute_difference_in_changes_between_members_as_percent_of_their_mean_size": 18.7}, "HSE06-D3 against r²SCAN+rVV10": {"on_each_member's_sign": {"agree": 4, "disagree": 0}, "on_each_pair's_order": {"agree": 6, "disagree": 0}, "mean_difference": -0.177, "mean_absolute_difference_as_percent_of_the_mean_size": 6.1, "mean_absolute_difference_in_changes_between_members_as_percent_of_their_mean_size": 12.8}, "ωB97M-V against r²SCAN+rVV10": {"on_each_member's_sign": {"agree": 4, "disagree": 0}, "on_each_pair's_order": {"agree": 6, "disagree": 0}, "mean_difference": 0.06, "mean_absolute_difference_as_percent_of_the_mean_size": 5.4, "mean_absolute_difference_in_changes_between_members_as_percent_of_their_mean_size": 15.2}}}]}